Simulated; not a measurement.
{"series": "Pairs of F on a site of O with a defect on a site of O in rutile GeO2, at the charge 0", "what_changes": "the partner", "about": "These values are gathered from the members' own records, and the series may have further members that aren't given here. A pair of members is compared in the methods that have both. The methods disagree on it if two put it in opposite orders, each by more than any stated margin, and it's otherwise too close to tell if one is within that margin. Signs are counted likewise. A percentage is null where the mean size is within the margin. Agreement between methods doesn't show that they're right.", "quantities": [{"quantity": "the relaxation volume, in Å³", "methods_and_checks": ["Plane-wave PAW DFT, from supercells' stresses, with each method on its own lattice. Against measurements, and as a share of their mean size, HSE06 missed the volumes of 12 dopants in Si, Ge, GaAs and diamond by 20% on average, the pressure shifts of 16 levels in Si, Ge, GaAs and InP by 19%, and the traceless dipoles of 6 defects in Si and diamond by 26%, with every clear sign right. Most of those levels' shifts are largely the band's own. No other host was checked, and so no oxide or nitride."], "members": [{"member": "N on a site of O", "HSE06": 3.7, "DD-r²SCAN": 3.4, "r²SCAN": 3.6}]}]}